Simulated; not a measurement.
{"formula": "Sc4Pd9Al24", "space_group": "P-1", "property": "orbital make-up of the electronic states", "method": {"name": "r²SCAN, with Löwdin's projections of the states", "program": "our DFT code", "known_error": "In our tests on 61 crystals, our DFT code and VASP agreed within 0.05 eV on a centre and 1 point on a share nine times in ten, but another choice of orbitals often changes a share by 10 to 60% of itself, and typically moves a centre by 0.1 eV, or by 0.3 for an early metal's d and 0.7 for a metal's p."}, "notes": ["Our DFT code projects the states on free atoms' orbitals, made orthogonal by Löwdin's method, and our own script averages over energy, so counts and shares are approximate.", "A shell's centre is the mean energy of the middle 80% of its filled states, over all its element's atoms, and its marks are the means around their 10% and 90% points. Its count includes its share of the bonds, so a formally empty shell has one too.", "Energies are from the Fermi level, and states are counted down to −12 eV, or −17 for Sc 3d and Al 3p. A shell may have gaps between its marks, so its centre is a mean and needn't be a level. Weight in a distant band can pull a mark far out, and the centre too.", "Densities of states are of both spins, and are converged to about 5%, except beside narrow peaks and in dips. Those at the Fermi level are averaged over about 0.1 eV, so beside a steep edge they take in its tail.", "The rest of the states lies in shells that aren't named, such as most elements' outer s, or in no orbital, as between the atoms. Most metals' empty p shells aren't projected on, so their neighbours' counts and shares take in part of that weight.", "The d shell of Sc is wide enough to take in part of the neighbours' states, so its weight in the filled states and at the Fermi level can be too high."], "values": {"filled_shells": {"Sc 3d": {"electrons_per_atom": 2.0, "centre_eV": -1.8, "lower_mark_eV": -5.4, "upper_mark_eV": -0.3}, "Pd 4d": {"electrons_per_atom": 9.3, "centre_eV": -4.52, "lower_mark_eV": -5.8, "upper_mark_eV": -2.9}, "Al 3p": {"electrons_per_atom": 2.2, "centre_eV": -3.61, "lower_mark_eV": -7.6, "upper_mark_eV": -0.7}}, "states_at_the_fermi_level_per_eV_per_atom": 0.22, "mean_states_per_eV_per_atom_in_ranges_from_the_fermi_level": {"−1.5 to 0 eV": 0.4, "−0.3 to 0 eV": 0.24, "0 to 0.3 eV": 0.17, "0 to 1.5 eV": 0.31}, "shares_at_the_fermi_level_percent": {"Al 3p": 49, "Sc 3d": 28, "Pd 4d": 9, "the rest": 14}, "states_at_the_fermi_level_per_eV_per_atom_of_its_element": {"Sc 3d": 0.57, "Pd 4d": 0.086, "Al 3p": 0.16}}, "structure": {"cell": {"a": 7.427, "b": 7.43, "c": 12.942, "alpha": 79.04, "beta": 84.49, "gamma": 60.11}, "sites": [["Sc", "2i", 0.0011, 0.7322, 0.8096], ["Sc", "2i", 0.3316, 0.0619, 0.8096], ["Pd", "1a", 0, 0, 0], ["Pd", "2i", 0.0081, 0.1121, 0.6392], ["Pd", "2i", 0.3247, 0.4538, 0.6386], ["Pd", "2i", 0.3283, 0.3283, 1.0001], ["Pd", "2i", 0.3334, 0.2045, 0.3608], ["Al", "2i", -0.0003, 0.813, 0.5612], ["Al", "2i", 0.0038, 0.3529, 0.942], ["Al", "2i", 0.004, 0.5585, 0.3216], ["Al", "2i", 0.1265, 0.8124, 0.1842], ["Al", "2i", 0.3297, 0.6862, 0.9518], ["Al", "2i", 0.333, 0.5213, 0.4367], ["Al", "2i", 0.3332, 0.1463, 0.5612], ["Al", "2i", 0.3349, 0.8877, 0.322], ["Al", "2i", 0.3337, 0.9845, 0.0578], ["Al", "2i", 0.3366, 0.3932, 0.183], ["Al", "2i", 0.337, 0.7702, 0.6767], ["Al", "2i", 0.4531, 0.3973, 0.817]], "relaxed_in": "r²SCAN", "starting_structure": "a guess, made by putting other elements into another crystal's structure, and relaxing or resizing it with learned potentials"}, "ground_state": {"method": "r²SCAN", "program": "our DFT code", "energy_above_hull_meV_per_atom": 0, "magnetic_order": "none"}, "notes_on_the_results": {"notes": ["Within 1.5 eV of the Fermi level the density of states, per eV and atom and averaged over about 0.1 eV, is highest (0.55) at +1.25 eV. Within 1.5 eV of the Fermi level it is lowest (0.11) at +0.45 eV."]}, "run_times": {"this_property": ["Our DFT code, r²SCAN single point with density of states (37 atoms, 108 k-points, 660-point k-mesh for the density of states): 5.1 min on 16 vCPUs (AMD EPYC)."]}}